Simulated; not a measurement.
{"formula": "GdUIr2", "space_group": "P2_1/m", "property": "plasma frequency and Fermi velocity", "method": {"name": "r²SCAN", "program": "The DFT code and BoltzTraP2 26.3.1", "known_error": "In our tests on 28 metals, its plasma frequencies missed the measured ones by 13% in the median and were mostly too high, most of all in the magnets Fe and FeSn, at 1.7 and 2.6 times the measured."}, "notes": ["BoltzTraP2 interpolated the bands from 880 irreducible k-points. The sums over the Fermi surface are at 300 K, without spin–orbit coupling. The plasma frequency is Drude's, unscreened. All electrons are taken to have one mean free path λ, which isn't calculated. Correlations that make electrons heavier are left out.", "In reality an actinide's 5f bands are much changed by spin–orbit coupling and by correlation, which are left out, so these figures are only a rough guide wherever those bands reach the Fermi level.", "These are the figures of the magnetic order that is given, and can change much with that order.", "The remaining notes are on the crystal's structure and ground state.", "A partly filled 5f shell has several states in r²SCAN, and a calculation can end in one that is up to 0.1 eV per atom above the lowest, with another gap and another ranking of the magnetic orders. In our tests, r²SCAN's volumes for metals with moments on uranium ran from 4% too small to 7% too large.", "DFT can miss strong correlation in the 5f bands of uranium, so the real states at the Fermi level may be quite different.", "r²SCAN can give a metal moments that are too large, or that the real one lacks, and can choose the wrong order."], "caution": "The crystal's structure or ground state is in some doubt; see the notes after the results.", "structure": {"cell": {"a": 5.836, "b": 4.081, "c": 7.619, "beta": 108.99}, "sites": [["Gd", "2e", 0.2249, 0.25, 0.434], ["U", "2e", 0.2167, 0.25, 0.9269], ["Ir", "2e", 0.6769, 0.25, 0.271], ["Ir", "2e", 0.6981, 0.25, 0.8201]], "relaxed_in": "r²SCAN", "starting_structure": "a guess, made by putting other elements into another crystal's structure, and relaxing or resizing it with learned potentials"}, "values": {"plasma_frequency_eV": 3.4, "rms_fermi_velocity_1e5_m_per_s": 3.79, "resistivity_times_mean_free_path_1e-16_ohm_m2": 19.3, "lowest_plasma_frequency_eV": 3.23, "highest_plasma_frequency_eV": 3.54, "resistivity_times_mean_free_path_along_best_axis_1e-16_ohm_m2": 18.4, "resistivity_times_mean_free_path_along_worst_axis_1e-16_ohm_m2": 21.2, "spin_polarisation_of_current_percent": -42}, "ground_state": {"method": "r²SCAN", "program": "dft", "energy_above_hull_meV_per_atom": 0, "magnetic_order": "ferromagnetic", "kind_of_order_is_decided_in_this_method": false}, "notes_on_the_results": {"notes": ["The plasma frequency is 3.54 eV at 7° from [10−1], 3.43 along b and 3.23 at 23° from [101], with a root mean square of 3.40.", "The resistivity times λ is 18.4 × 10⁻¹⁶ Ω m² along b, 18.6 at 5° from [10−1] and 21.2 at 21° from [101], with a harmonic mean of 19.3.", "The mean plasma frequency is 1.84 eV for the majority spin and 2.87 eV for the minority spin, which add in squares. In these sums the two spins have 0.44 and 0.22 states per eV and atom, with root-mean-square velocities of 2.51 and 5.51 × 10⁵ m/s. With one relaxation time, the current's spin polarisation is 42%, in favour of the minority spin.", "The remaining notes are on the crystal's structure and ground state.", "The ground state's moments on uranium are the spins alone, without the orbital moments that spin–orbit coupling brings. The real moments on uranium, and their order, may be quite different, and in many such metals they vanish.", "The magnetic order is undecided, since the lowest states are too close to rank with confidence.", "Spin–orbit coupling takes the ground state's density of states at the Fermi level from 0.67 to 0.82 per eV per atom."]}, "run_times": {"this_property": ["r²SCAN single point with band energies, 6 runs (8 atoms, 560 k-points, spin-polarised): from 47 s (bands at 124 k-points) to 73 s (bands at 320 k-points) on 16 vCPUs (Intel Xeon), summing to 6.0 min.", "BoltzTraP2, band interpolation and Boltzmann transport, 3 runs (8 atoms, 12 bands): from 6 s (124 irreducible k-points) to 11 s (880 irreducible k-points) on 4 vCPUs (AMD EPYC), summing to 24 s.", "Together these used 97 vCPU-minutes."]}}